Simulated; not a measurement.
{"series": "Ta in place of Nb at the dislocations of Nb", "what_changes": "the dislocation", "about": "These values are gathered from the members' own records, and the series may have further members that aren't given here. A pair of members is compared in the methods that have both. The methods disagree on it if two put it in opposite orders, each by more than any stated margin, and it's otherwise too close to tell if one is within that margin. Signs are counted likewise. A percentage is null where the mean size is within the margin. Agreement between methods doesn't show that they're right.", "quantities": [{"quantity": "the binding energy at the best place found, in eV (positive for attraction)", "methods_and_checks": ["Plane-wave PAW DFT, on periodic arrays of dislocations 1 to 4 nm apart. PBEsol relaxed the structures, or RPBE those of Fe, Co and Ni, and the other methods are single points. This kind of calculation narrowly missed its check against measurements. r²SCAN gave 9 of 13 bindings within a factor of 1.5 (median error 18%), while H in Al, N in Fe, O in Ta and Ag in Al were 36 to 70% too weak. Differences between like cases had 13 of 16 signs right, but a median error of 53%, where 50% was allowed. That covers only the hosts Al, Fe, Ni, Cu, Ag, Ta and W."], "members": [{"member": "1/2⟨111⟩ edge dislocation", "note": "Its record lists doubts.", "PBEsol": -0.01, "r²SCAN": -0.02, "RPBE": -0.01}, {"member": "1/2⟨111⟩ screw dislocation", "note": "Its record lists doubts.", "PBEsol": 0.0, "r²SCAN": -0.01, "RPBE": 0.0}, {"member": "1/2⟨111⟩ 71° mixed dislocation", "note": "Its record lists doubts.", "PBEsol": -0.01, "r²SCAN": -0.01, "RPBE": -0.01}], "agreement": {"margin": 0.03, "all methods": {"on_each_member's_sign": {"agree": 0, "disagree": 0, "too_close_to_tell": 3}, "on_each_pair's_order": {"agree": 0, "disagree": 0, "too_close_to_tell": 3}}, "r²SCAN against PBEsol": {"on_each_member's_sign": {"agree": 0, "disagree": 0, "too_close_to_tell": 3}, "on_each_pair's_order": {"agree": 0, "disagree": 0, "too_close_to_tell": 3}, "mean_difference": -0.00667, "mean_absolute_difference_as_percent_of_the_mean_size": null, "mean_absolute_difference_in_changes_between_members_as_percent_of_their_mean_size": null}, "RPBE against PBEsol": {"on_each_member's_sign": {"agree": 0, "disagree": 0, "too_close_to_tell": 3}, "on_each_pair's_order": {"agree": 0, "disagree": 0, "too_close_to_tell": 3}, "mean_difference": 0.0, "mean_absolute_difference_as_percent_of_the_mean_size": null, "mean_absolute_difference_in_changes_between_members_as_percent_of_their_mean_size": null}}}]}